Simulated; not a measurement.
{"formula": "RbAl(SeO3)(SeO4)", "space_group": "R-3m", "property": "effective masses", "method": {"name": "r²SCAN without spin–orbit coupling or phonons, as the bare bands' conductivity masses, averaged over each edge's carriers at 300 K", "program": "The DFT code and BoltzTraP2 26.3.1", "known_error": "In our tests against HSE06 with spin–orbit coupling, r²SCAN's mean masses were 8% off for the electrons of 12 semiconductors and 13% off for the holes of nine, which were mostly too light."}, "notes": ["A carrier's mass is the harmonic mean over directions.", "The distance to the next band is the least at one k-point, among the states within 0.1 eV of the edge.", "Values are capped at 50 mₑ. A heavier mass is only rough, and the interpolation's noise can make it far too light.", "Coordinates of k are in the reciprocal axes of the conventional cell.", "The remaining notes are on the crystal's structure and ground state.", "The gap in r²SCAN is typically 20 to 30% too narrow, by our tests."], "caution": "Some of these results are doubtful; see the notes after them.", "structure": {"cell": {"a": 5.292, "c": 41.309}, "sites": [["Rb", "3a", 0, 0, 0], ["Rb", "3b", 0, 0, 0.5], ["Al", "6c", 0, 0, 0.0988], ["Se", "6c", 0, 0, 0.2295], ["Se", "6c", 0, 0, 0.3877], ["O", "6c", 0, 0, 0.3487], ["O", "18h", 0.1637, 0.8363, 0.0675], ["O", "18h", 0.1642, 0.8358, 0.7898]], "relaxed_in": "r²SCAN", "starting_structure": "a guess, made by putting other elements into another crystal's structure, and relaxing or resizing it with learned potentials"}, "values": {"electron_mass_mₑ": 0.66, "electron_masses_by_direction_mₑ": {"in the ab plane": 0.44, "along c": "over 50"}, "electron_density_of_states_mass_mₑ": 1.1, "effective_density_of_conduction_states_at_300_K_per_cm3": 2.7e+19, "conduction_bottom_at": "Γ", "distance_to_the_next_conduction_band_eV": 0.22, "hole_mass_mₑ": 2.1, "hole_masses_by_direction_mₑ": {"in the ab plane": 1.4, "along c": "over 50"}, "hole_density_of_states_mass_mₑ": 3.5, "effective_density_of_valence_states_at_300_K_per_cm3": 1.6e+20, "valence_top_at": "Γ", "distance_to_the_next_valence_band_eV": 0.01}, "ground_state": {"method": "r²SCAN", "program": "dft", "energy_above_hull_meV_per_atom": 10, "magnetic_order": "none"}, "notes_on_the_results": {"notes": ["Electrons, whose edge lies at Γ: 0.44 mₑ in the ab plane and 58 along c, with a harmonic mean of 0.66. Their density-of-states mass, with all bands and valleys, is 1.06 mₑ. At the edge's own wavevector, the next band lies 0.26 eV higher. Among the states within 0.1 eV of the edge, that vertical distance falls to about 0.22 eV.", "Holes, whose edge lies at Γ: 1.37 mₑ in the ab plane and over 2700 along c, with a harmonic mean of 2.06. Their density-of-states mass, with all bands and valleys, is 3.49 mₑ. At the edge's own wavevector, the next band lies 0.01 eV lower. Among the states within 0.1 eV of the edge, that vertical distance is no smaller.", "HSE06 puts the valence top near k = (0.33, 0.33, 0.35), so the holes' masses may differ from these."]}, "run_times": {"this_property": ["r²SCAN single point with band energies, 2 runs (22 atoms, 49 k-points): 16 s (bands at 1 k-point) and 18 s (bands at 21 k-points) on 4 vCPUs (Intel Xeon).", "r²SCAN single point with band energies, 5 runs (22 atoms, 49 k-points): from 7 s (bands at 58 k-points) to 22 s (bands at 320 k-points) on 16 vCPUs, summing to 80 s.", "BoltzTraP2, band interpolation and Boltzmann transport (22 atoms, 6 bands, 266 irreducible k-points): 8 s on 4 vCPUs (Intel Xeon).", "Together these used 24 vCPU-minutes."]}}